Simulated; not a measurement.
{"material": "R-3m NaTlO₂(10-14) on Pmn2₁ Cu₃PSe₄(110)", "family": "junctions of semiconductors and insulators", "design": {"substrate": "Cu3PSe4", "film": "NaTlO2", "fit": 1}, "method": "One abrupt interface between two stoichiometric slabs in vacuum, at 0 K, with the film strained to the substrate. Indices are on the axes of each space group's standard setting. Each crystal was relaxed beforehand in r²SCAN+rVV10 in VASP. The learned potential PET-MAD ranked its faces and endings, and with D3 chose the arrangement, and but for magnetic metals and some other magnets set the film's thinning and inner displacements and each slab's far face, which DFT holds as they are. r²SCAN+rVV10 in our DFT code (PAW, 480 eV, dipole correction) relaxed up to 6 Å on each side of the interface, and the same atoms of each slab alone, for up to three pairs of endings. The values are those of the pair with the highest work of separation less the cost of its two cuts, which is the potential's less what the bare slabs gain in DFT. Band edges are those of the unstrained bulk crystals in HSE06, plus any spin–orbit shift from r²SCAN in VASP, lined up by the atoms' potentials in each slab's middle, and followed to the interface along any field there.", "check_against_measurements": {"summary": "The valence offsets were compared with published measurements on 103 pairs, whatever face was measured, and the conduction offsets on 40, many of them derived from measured gaps. They were 0.91 and 0.93 eV off (root mean square). Half of the valence offsets were within 0.38 eV, but 19 missed by over 1 eV, and the worst by 3.9 eV. Sorted afterwards, those with a face that is said to be made neutral by a partly filled plane, or with a warning of a field, did no better than predicting no change, and those with a gap of over 6 eV were about 1.2 eV off. The work and the dipole are unchecked. About a fifth of the library was added after this comparison: most of its magnets, ordered alloys and semimetals, every crystal of over 24 atoms, and those with Pr, Nd or a noble gas.", "properties": {"valence offset": {"bar": "missed, with a mean error in a change of 0.92 eV, against a bar of 0.35 and 1.76 for predicting no change", "least_change_taken_as_resolved": "0.95 eV"}, "conduction offset": {"bar": "missed, with a mean error in a change of 0.70 eV, against a bar of 0.35 and 1.42 for predicting no change", "least_change_taken_as_resolved": "0.95 eV"}}}, "known_limit": "Our DFT code often warns that a k-mesh, which is shifted off Γ, lacks the crystal's symmetry. For 107 bulk crystals with that warning, the HSE06 gaps were within 0.1 eV of VASP's. Its effect on the slabs is untested.", "warnings": ["Nothing tests how far the two crystals would react in time, or whether this interface could be grown. Other faces, endings or oxygen contents can give very different values."], "caution": "Some of these results are doubtful; see the notes after them.", "substrate": {"formula": "Cu3PSe4", "space_group": "Pmn2_1", "lattice_lengths_A": [7.638, 6.639, 6.357], "face": "(110)", "cells_in_the_ending": 1, "outer_planes_before_relaxing": "CuSe, CuSe at 0.4 Å, CuSe at 1.2 Å, PSe at 1.7 Å", "on_the_relaxed_bare_face": "each element's outermost atom lies at a depth of 0.0 Å for Se, 0.8 Å for Cu and 1.6 Å for P", "hse06_gap_eV": 1.07, "r2scan_rvv10_gap_without_spin_orbit_coupling_eV": 0.37, "spin_orbit_coupling_included": true, "bare_ionisation_energy_eV": 5.17, "bare_electron_affinity_eV": 4.1}, "film": {"formula": "NaTlO2", "space_group": "R-3m", "lattice_lengths_A": [3.357, 3.357, 16.242], "face": "(10-14)", "cells_in_the_ending": 1, "outer_planes_before_relaxing": "NaTlO₂, NaTlO₂ at 2.4 Å", "on_the_relaxed_bare_face": "each element's outermost atom lies at a depth of 0.0 Å for O, 0.0 Å for Na and 0.1 Å for Tl", "note": "The lattice lengths are the unstrained crystal's, and the bare levels the strained film's.", "hse06_gap_eV": 1.83, "r2scan_rvv10_gap_without_spin_orbit_coupling_eV": 1.05, "spin_orbit_coupling_included": true, "bare_ionisation_energy_eV": 5.99, "bare_electron_affinity_eV": 4.16}, "fit": "3 cells of NaTlO₂(10-14) on 1 of Cu₃PSe₄(110), with [20-2-1] along [001], in 64.3 Å² and 200 atoms; the film is strained by +0.5% and −4.5% in the plane and +2.0% along its normal", "values": {"valence_offset_eV": -1.53, "conduction_offset_eV": -0.78, "work_of_separation_J_per_m2": 0.41, "shortest_distance_across_A": 1.95, "interface_dipole_eV": -0.71, "alignment": "staggered (type II), with the lower conduction edge in NaTlO₂ and the higher valence edge in Cu₃PSe₄"}, "standard_errors": {"valence_offset_eV": 0.2, "conduction_offset_eV": 0.2, "interface_dipole_eV": 0.2}, "definitions": {"valence_offset_eV": "The film's valence edge less the substrate's.", "conduction_offset_eV": "The film's conduction edge less the substrate's.", "work_of_separation_J_per_m2": "The energy to part the interface into two relaxed slabs, with the film still strained.", "shortest_distance_across_A": "The shortest distance between an atom of the substrate and one of the film.", "interface_dipole_eV": "How far joining raises the film's levels against the substrate's, from where a common vacuum level puts them.", "standard_errors": "Rough allowances for tied endings, a field in a slab, charge in r²SCAN's bands or a semimetal's gap on the k-mesh. They aren't statistical, and leave out the method's own error."}, "search": ["the learned potential PET-MAD, with D3's dispersion, relaxed 32 placings, and has a work of separation of 0.48 J/m² for this one", "Cu₃PSe₄ ends, before relaxing and in one cell of its face, in CuSe, CuSe at 0.4 Å, CuSe at 1.2 Å, PSe at 1.7 Å", "NaTlO₂ ends, before relaxing and in one cell of its face, in NaTlO₂, NaTlO₂ at 2.4 Å"], "other_endings": [], "bonding": "shortest distance across 1.95 Å (O–Cu, the film's atom first); contacts within 1.17 times their covalent radii and 0.7 Å of both atoms' shortest: O–Cu 1.6 per nm² at 1.95 Å, Tl–Se 1.6 per nm² at 3.01 Å, Na–Se 3.1 per nm² at 3.17–3.31 Å", "structure": {"cell_A": [[6.357, 0.0, 0.0], [0.0, 10.12, 0.0], [0.0, 0.0, 61.44]], "symbols": "Cu Se Se Cu Cu Se P Se Se P Se Cu Cu Se Se Cu Cu Se Se Cu Cu Se P Se Se P Se Cu Cu Se Se Cu Cu Se Se Cu Cu Se P Se Se P Se Cu Cu Se Se Cu Cu Se Se Cu Cu Se P Se Se P Se Cu Cu Se Se Cu Cu Se Se Cu Cu Se P Se Se P Se Cu Cu Se Se Cu O Na Tl O O Na Tl O O Na Tl O O Na Tl O O Na Tl O O Na Tl O O Na Tl O O Na Tl O O Na Tl O O Na Tl O O Na Tl O O Na Tl O O Na Tl O O Na Tl O O Na Tl O O Na Tl O O Na Tl O O Na Tl O O Na Tl O O Na Tl O O Na Tl O O Na Tl O O Na Tl O O Na Tl O O Na Tl O O Na Tl O O Na Tl O O Na Tl O O Na Tl O O Na Tl O", "substrate_atoms": 80, "positions_from_the_learned_potential_A": [[0.3, 2.48, 7.42], [2.45, 2.02, 6.57], [5.59, 4.55, 7.08], [3.43, 3.85, 7.64], [0.41, 8.81, 8.72], [2.48, 8.78, 7.7], [3.22, 0.7, 8.2], [5.5, 0.53, 7.97], [2.25, 5.24, 9.06], [6.35, 5.1, 9.09], [5.47, 7.13, 9.6], [3.09, 7.41, 9.49], [0.09, 1.41, 10.01], [2.48, 1.42, 10.24], [5.63, 3.62, 10.64], [3.23, 3.7, 10.61], [0.02, 8.0, 11.64], [2.4, 7.93, 11.67], [5.63, 0.13, 11.99], [3.27, 0.0, 12.0], [0.09, 4.43, 12.73], [2.46, 4.43, 12.86], [3.2, 6.55, 13.26], [5.47, 6.52, 13.29], [2.29, 0.85, 13.99], [0.02, 0.82, 14.03], [5.63, 2.94, 14.42], [3.27, 2.94, 14.55], [0.09, 7.36, 15.28], [2.46, 7.23, 15.3], [5.58, 9.56, 15.62], [3.18, 9.52, 15.66], [0.0, 3.61, 16.63], [2.4, 3.57, 16.68], [5.63, 5.9, 17.0], [3.27, 5.77, 17.01], [0.09, 0.07, 17.74], [2.46, 0.08, 17.87], [3.2, 2.19, 18.27], [5.47, 2.16, 18.3], [2.29, 6.61, 19.0], [0.02, 6.58, 19.04], [5.63, 8.7, 19.43], [3.27, 8.7, 19.57], [0.09, 3.01, 20.29], [2.46, 2.88, 20.31], [5.58, 5.2, 20.63], [3.18, 5.16, 20.67], [0.0, 9.38, 21.64], [2.4, 9.34, 21.69], [5.63, 1.54, 22.01], [3.27, 1.41, 22.02], [0.09, 5.84, 22.75], [2.46, 5.84, 22.88], [3.2, 7.96, 23.28], [5.47, 7.93, 23.31], [2.29, 2.26, 24.01], [0.02, 2.23, 24.05], [5.63, 4.34, 24.44], [3.27, 4.35, 24.58], [0.09, 8.77, 25.3], [2.46, 8.64, 25.32], [5.58, 0.84, 25.62], [3.21, 0.77, 25.61], [0.02, 5.0, 26.71], [2.42, 5.05, 26.7], [5.64, 7.32, 26.99], [3.25, 7.28, 27.18], [0.03, 1.46, 27.75], [2.4, 1.48, 27.73], [3.17, 3.58, 28.24], [5.44, 3.55, 28.37], [2.27, 7.91, 29.26], [6.33, 8.07, 29.03], [5.67, 0.02, 29.51], [3.43, 9.91, 28.96], [0.28, 4.89, 29.92], [2.36, 3.83, 30.31], [5.45, 6.79, 30.6], [2.31, 6.15, 30.87], [3.46, 1.07, 54.87], [1.78, 2.76, 54.85], [4.87, 2.76, 54.75], [0.06, 1.07, 54.73], [5.05, 2.76, 52.43], [3.39, 1.07, 52.38], [0.21, 1.07, 52.39], [1.74, 2.76, 52.33], [0.32, 1.07, 50.06], [5.02, 2.76, 49.99], [1.85, 2.76, 49.99], [3.37, 1.08, 49.91], [1.94, 2.75, 47.65], [0.28, 1.07, 47.58], [3.46, 1.07, 47.58], [4.98, 2.77, 47.5], [3.55, 1.07, 45.24], [1.9, 2.76, 45.16], [5.08, 2.76, 45.16], [0.24, 1.08, 45.09], [5.17, 2.75, 42.83], [3.51, 1.07, 42.75], [0.34, 1.07, 42.75], [1.86, 2.77, 42.68], [0.43, 1.07, 40.42], [5.13, 2.76, 40.34], [1.95, 2.76, 40.34], [3.47, 1.08, 40.27], [2.04, 2.75, 38.0], [0.39, 1.07, 37.93], [3.57, 1.07, 37.93], [5.09, 2.77, 37.86], [3.67, 1.08, 35.59], [2.02, 2.76, 35.56], [5.2, 2.75, 35.54], [0.36, 1.08, 35.47], [5.32, 2.69, 33.17], [3.62, 1.09, 32.97], [0.49, 4.44, 33.17], [1.92, 2.85, 33.08], [3.46, 4.44, 54.87], [1.78, 6.13, 54.85], [4.87, 6.13, 54.75], [0.06, 4.44, 54.73], [5.05, 6.13, 52.43], [3.39, 4.44, 52.38], [0.21, 4.44, 52.39], [1.74, 6.13, 52.33], [0.32, 4.44, 50.06], [5.02, 6.13, 49.99], [1.85, 6.13, 49.99], [3.37, 4.45, 49.91], [1.94, 6.13, 47.65], [0.28, 4.45, 47.58], [3.46, 4.45, 47.58], [4.98, 6.14, 47.5], [3.55, 4.44, 45.24], [1.9, 6.13, 45.16], [5.08, 6.13, 45.16], [0.24, 4.45, 45.09], [5.17, 6.13, 42.83], [3.51, 4.45, 42.75], [0.34, 4.45, 42.75], [1.86, 6.14, 42.68], [0.43, 4.44, 40.42], [5.13, 6.13, 40.34], [1.95, 6.13, 40.34], [3.47, 4.45, 40.27], [2.04, 6.13, 38.0], [0.39, 4.45, 37.93], [3.57, 4.45, 37.93], [5.09, 6.14, 37.86], [3.67, 4.45, 35.58], [2.02, 6.14, 35.58], [5.21, 6.14, 35.56], [0.38, 4.45, 35.48], [5.36, 6.03, 33.26], [3.65, 4.4, 33.15], [0.49, 7.88, 33.09], [2.0, 6.24, 32.78], [3.46, 7.81, 54.87], [1.78, 9.5, 54.85], [4.87, 9.5, 54.75], [0.06, 7.82, 54.73], [5.05, 9.5, 52.43], [3.39, 7.82, 52.38], [0.21, 7.82, 52.39], [1.74, 9.5, 52.33], [0.32, 7.81, 50.06], [5.02, 9.51, 49.99], [1.85, 9.51, 49.99], [3.37, 7.83, 49.91], [1.94, 9.5, 47.65], [0.28, 7.82, 47.58], [3.46, 7.82, 47.58], [4.98, 9.51, 47.5], [3.55, 7.81, 45.24], [1.9, 9.51, 45.16], [5.08, 9.51, 45.16], [0.24, 7.83, 45.09], [5.17, 9.5, 42.83], [3.51, 7.82, 42.75], [0.34, 7.82, 42.75], [1.86, 9.51, 42.68], [0.43, 7.81, 40.42], [5.13, 9.51, 40.34], [1.95, 9.51, 40.34], [3.47, 7.83, 40.27], [2.04, 9.5, 38.0], [0.39, 7.82, 37.93], [3.57, 7.82, 37.93], [5.09, 9.51, 37.86], [3.67, 7.82, 35.58], [2.02, 9.52, 35.53], [5.2, 9.52, 35.53], [0.38, 7.81, 35.41], [5.3, 9.5, 33.21], [3.62, 7.92, 33.11], [0.5, 1.1, 33.14], [1.92, 9.59, 33.02]], "relaxed_positions_A": [[0.3, 2.48, 7.42], [2.45, 2.02, 6.57], [5.59, 4.55, 7.08], [3.43, 3.85, 7.64], [0.41, 8.81, 8.72], [2.48, 8.78, 7.7], [3.22, 0.7, 8.2], [5.5, 0.53, 7.97], [2.25, 5.24, 9.06], [6.35, 5.1, 9.09], [5.47, 7.13, 9.6], [3.09, 7.41, 9.49], [0.09, 1.41, 10.01], [2.48, 1.42, 10.24], [5.63, 3.62, 10.64], [3.23, 3.7, 10.61], [0.02, 8.0, 11.64], [2.4, 7.93, 11.67], [5.63, 0.13, 11.99], [3.27, 0.0, 12.0], [0.09, 4.43, 12.73], [2.46, 4.43, 12.86], [3.2, 6.55, 13.26], [5.47, 6.52, 13.29], [2.29, 0.85, 13.99], [0.02, 0.82, 14.03], [5.63, 2.94, 14.42], [3.27, 2.94, 14.55], [0.09, 7.36, 15.28], [2.46, 7.23, 15.3], [5.58, 9.56, 15.62], [3.18, 9.52, 15.66], [0.0, 3.61, 16.63], [2.4, 3.57, 16.68], [5.63, 5.9, 17.0], [3.27, 5.77, 17.01], [0.09, 0.07, 17.74], [2.46, 0.08, 17.87], [3.2, 2.19, 18.27], [5.47, 2.16, 18.3], [2.29, 6.61, 19.0], [0.02, 6.58, 19.04], [5.63, 8.7, 19.43], [3.27, 8.7, 19.57], [0.09, 3.01, 20.29], [2.46, 2.88, 20.31], [5.58, 5.2, 20.63], [3.18, 5.16, 20.67], [0.0, 9.38, 21.64], [2.4, 9.34, 21.69], [5.63, 1.54, 22.01], [3.27, 1.41, 22.02], [0.09, 5.84, 22.75], [2.46, 5.84, 22.88], [3.2, 7.96, 23.28], [5.47, 7.93, 23.31], [2.29, 2.26, 24.01], [0.02, 2.23, 24.05], [5.63, 4.34, 24.44], [3.27, 4.35, 24.58], [0.09, 8.77, 25.3], [2.46, 8.64, 25.32], [5.58, 0.83, 25.62], [3.21, 0.77, 25.6], [0.02, 4.99, 26.69], [2.42, 5.06, 26.69], [5.64, 7.31, 26.99], [3.27, 7.3, 27.19], [0.03, 1.48, 27.74], [2.4, 1.46, 27.72], [3.18, 3.57, 28.2], [5.45, 3.56, 28.37], [2.29, 7.91, 29.29], [6.35, 8.08, 29.02], [5.69, 0.04, 29.5], [3.44, 9.9, 28.94], [0.27, 4.88, 29.94], [2.38, 3.84, 30.28], [5.46, 6.81, 30.61], [2.27, 6.1, 30.92], [3.46, 1.07, 54.88], [1.78, 2.76, 54.86], [4.87, 2.76, 54.77], [0.06, 1.08, 54.75], [5.05, 2.76, 52.44], [3.39, 1.08, 52.39], [0.21, 1.08, 52.4], [1.74, 2.76, 52.34], [0.32, 1.07, 50.08], [5.02, 2.77, 50.0], [1.85, 2.76, 50.0], [3.37, 1.08, 49.93], [1.94, 2.76, 47.66], [0.28, 1.08, 47.59], [3.46, 1.08, 47.59], [4.98, 2.77, 47.52], [3.55, 1.07, 45.25], [1.9, 2.77, 45.18], [5.08, 2.76, 45.18], [0.24, 1.08, 45.11], [5.17, 2.76, 42.84], [3.51, 1.08, 42.77], [0.34, 1.08, 42.77], [1.86, 2.77, 42.69], [0.43, 1.07, 40.43], [5.13, 2.77, 40.36], [1.95, 2.76, 40.36], [3.47, 1.08, 40.28], [2.04, 2.76, 38.02], [0.39, 1.08, 37.94], [3.57, 1.08, 37.94], [5.09, 2.77, 37.87], [3.66, 1.08, 35.62], [2.01, 2.76, 35.57], [5.19, 2.76, 35.54], [0.35, 1.09, 35.48], [5.31, 2.69, 33.18], [3.6, 1.1, 32.98], [0.49, 4.44, 33.18], [1.92, 2.86, 33.12], [3.46, 4.45, 54.88], [1.78, 6.14, 54.86], [4.87, 6.14, 54.77], [0.06, 4.45, 54.75], [5.05, 6.14, 52.44], [3.39, 4.45, 52.39], [0.21, 4.45, 52.4], [1.74, 6.14, 52.34], [0.32, 4.44, 50.08], [5.02, 6.14, 50.0], [1.85, 6.14, 50.0], [3.37, 4.46, 49.93], [1.94, 6.13, 47.66], [0.28, 4.45, 47.59], [3.46, 4.45, 47.59], [4.98, 6.14, 47.52], [3.55, 4.44, 45.25], [1.9, 6.14, 45.18], [5.08, 6.14, 45.18], [0.24, 4.46, 45.11], [5.17, 6.13, 42.84], [3.51, 4.45, 42.77], [0.34, 4.45, 42.77], [1.86, 6.14, 42.69], [0.43, 4.44, 40.43], [5.13, 6.14, 40.36], [1.95, 6.14, 40.36], [3.47, 4.46, 40.28], [2.04, 6.13, 38.02], [0.39, 4.45, 37.94], [3.57, 4.45, 37.94], [5.09, 6.14, 37.87], [3.67, 4.45, 35.61], [2.02, 6.15, 35.55], [5.21, 6.14, 35.56], [0.37, 4.45, 35.49], [5.35, 6.01, 33.28], [3.65, 4.41, 33.14], [0.46, 7.89, 33.07], [1.99, 6.27, 32.84], [3.46, 7.82, 54.88], [1.78, 9.51, 54.86], [4.87, 9.51, 54.77], [0.06, 7.82, 54.75], [5.05, 9.51, 52.44], [3.39, 7.82, 52.39], [0.21, 7.82, 52.4], [1.74, 9.51, 52.34], [0.32, 7.82, 50.08], [5.02, 9.51, 50.0], [1.85, 9.51, 50.0], [3.37, 7.83, 49.93], [1.94, 9.5, 47.66], [0.28, 7.83, 47.59], [3.46, 7.82, 47.59], [4.98, 9.52, 47.52], [3.55, 7.82, 45.25], [1.9, 9.51, 45.18], [5.08, 9.51, 45.18], [0.24, 7.83, 45.11], [5.17, 9.5, 42.84], [3.51, 7.83, 42.77], [0.34, 7.82, 42.77], [1.86, 9.52, 42.69], [0.43, 7.82, 40.43], [5.13, 9.51, 40.36], [1.95, 9.51, 40.36], [3.47, 7.83, 40.28], [2.04, 9.5, 38.02], [0.39, 7.83, 37.94], [3.57, 7.82, 37.94], [5.09, 9.52, 37.87], [3.67, 7.82, 35.6], [2.01, 9.53, 35.53], [5.2, 9.52, 35.54], [0.37, 7.82, 35.41], [5.28, 9.5, 33.22], [3.6, 7.93, 33.1], [0.48, 1.1, 33.14], [1.9, 9.6, 33.03]], "largest_force_eV_per_A": 0.028}, "notes_on_the_results": {"warnings": ["In r²SCAN's narrower gaps the two crystals' bands overlap, so charge that passes between them may make the offsets too small."]}, "run_times": ["structure search with the learned potential PET-MAD and D3 (200 atoms): 492 s on 16 vCPUs (AMD EPYC).", "r²SCAN+rVV10 potentials and edges of a bulk crystal in our DFT code, 2 runs (4 to 16 atoms): 9 to 12 s each on 16 vCPUs (AMD EPYC).", "HSE06 band edges of a bulk crystal in our DFT code, 2 runs (4 to 16 atoms): 7 to 11 s each on 16 vCPUs (AMD EPYC).", "r²SCAN+rVV10 relaxation of a slab in our DFT code, 3 runs (80 to 200 atoms): 119 to 1,236 s each on 16 vCPUs (Intel Xeon).", "r²SCAN+rVV10 single point of a slab in our DFT code, 3 runs (80 to 200 atoms): 63 to 556 s each on 16 vCPUs (AMD EPYC, Intel Xeon)."]}